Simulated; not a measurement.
{"series": "Reactions of TaH2I3 in the gas: exchange at Ta–I", "what_changes": "the other molecule", "about": "These values are gathered from the members' own records, and the series may have further members that aren't given here. A pair of members is compared in the methods that have both. The methods disagree on it if two put it in opposite orders, each by more than any stated margin, and it's otherwise too close to tell if one is within that margin. Signs are counted likewise. A percentage is null where the mean size is within the margin. Agreement between methods doesn't show that they're right.", "quantities": [{"quantity": "the reaction's enthalpy at 298 K, in kJ/mol", "methods_and_checks": ["Single points in def2-TZVPD in PySCF, on ωB97X-D3(BJ) structures (or in a few cases ωB97X-V's) that the learned potential OrbMol-v2 proposed, with harmonic thermal terms. Each is one reaction of free molecules in the gas, which was listed by rule, and the pair may react faster in another way. Against measurements on small molecules, ωB97M-V missed three of our five marks. Its reaction enthalpies are off by 7 kJ/mol on average (8%) in 27 cases with no transition metal, which passed, and by 20 (24%) in 14 with one, which missed. Its 16 rates of abstraction are off threefold on average, which passed. Its 12 other rates are off twentyfold, and their changes between like cases by 106%, which missed. The worst are its only two of transition metals: Ti(NMe2)4 with NH3 is ten million times too slow, for no known reason, and Fe(CO)4 with H2, which changes spin, 20,000 times too fast. Its 20 activation energies are off by 7 kJ/mol (42%), which missed. In that order CCSD(T), which lacks that Ti case, is off by 6%, 16%, elevenfold, eightfold and 21%. Four more cases have no calculated rate. Nearly all the rates are of silanes and germanes, and none is of Mo, W, Ru, Rh or Ir, nor of an exchange between centres, a silylation, an addition to an oxo or a transfer of O."], "members": [{"member": "TaH2I3 + AlH3 → TaH3I2 + AlH2I", "note": "Its own record has doubts.", "ωB97M-V": -6.9, "PW6B95-D3(BJ)": 10.4, "PBE0-D3(BJ)": 5.2, "r²SCAN-D4": 7.4}, {"member": "TaH2I3 + BH3 → TaH3I2 + BH2I", "note": "Its own record has doubts.", "ωB97M-V": 71.2, "PW6B95-D3(BJ)": 86.2, "PBE0-D3(BJ)": 80.1, "r²SCAN-D4": 83.0}, {"member": "TaH2I3 + H2 → TaH3I2 + HI", "ωB97M-V": 129.1, "PW6B95-D3(BJ)": 151.4, "PBE0-D3(BJ)": 145.6, "r²SCAN-D4": 152.7}, {"member": "TaH2I3 + SiH4 → TaH3I2 + SiH3I", "ωB97M-V": 68.2, "PW6B95-D3(BJ)": 86.6, "PBE0-D3(BJ)": 80.3, "r²SCAN-D4": 85.8}], "agreement": {"margin": 4.0, "all methods": {"on_each_member's_sign": {"agree": 3, "disagree": 1}, "on_each_pair's_order": {"agree": 5, "disagree": 0, "too_close_to_tell": 1}}, "PW6B95-D3(BJ) against ωB97M-V": {"on_each_member's_sign": {"agree": 3, "disagree": 1}, "on_each_pair's_order": {"agree": 5, "disagree": 0, "too_close_to_tell": 1}, "mean_difference": 18.2, "mean_absolute_difference_as_percent_of_the_mean_size": 26.5, "mean_absolute_difference_in_changes_between_members_as_percent_of_their_mean_size": 5.6}, "PBE0-D3(BJ) against ωB97M-V": {"on_each_member's_sign": {"agree": 3, "disagree": 1}, "on_each_pair's_order": {"agree": 5, "disagree": 0, "too_close_to_tell": 1}, "mean_difference": 12.4, "mean_absolute_difference_as_percent_of_the_mean_size": 18.0, "mean_absolute_difference_in_changes_between_members_as_percent_of_their_mean_size": 5.5}, "r²SCAN-D4 against ωB97M-V": {"on_each_member's_sign": {"agree": 3, "disagree": 1}, "on_each_pair's_order": {"agree": 5, "disagree": 0, "too_close_to_tell": 1}, "mean_difference": 16.8, "mean_absolute_difference_as_percent_of_the_mean_size": 24.4, "mean_absolute_difference_in_changes_between_members_as_percent_of_their_mean_size": 9.4}}}, {"quantity": "the enthalpy of the fastest path's highest saddle over the free reactants at 298 K, in kJ/mol", "methods_and_checks": ["Single points in def2-TZVPD in PySCF, on ωB97X-D3(BJ) structures (or in a few cases ωB97X-V's) that the learned potential OrbMol-v2 proposed, with harmonic thermal terms. Each is one reaction of free molecules in the gas, which was listed by rule, and the pair may react faster in another way. Against measurements on small molecules, ωB97M-V missed three of our five marks. Its reaction enthalpies are off by 7 kJ/mol on average (8%) in 27 cases with no transition metal, which passed, and by 20 (24%) in 14 with one, which missed. Its 16 rates of abstraction are off threefold on average, which passed. Its 12 other rates are off twentyfold, and their changes between like cases by 106%, which missed. The worst are its only two of transition metals: Ti(NMe2)4 with NH3 is ten million times too slow, for no known reason, and Fe(CO)4 with H2, which changes spin, 20,000 times too fast. Its 20 activation energies are off by 7 kJ/mol (42%), which missed. In that order CCSD(T), which lacks that Ti case, is off by 6%, 16%, elevenfold, eightfold and 21%. Four more cases have no calculated rate. Nearly all the rates are of silanes and germanes, and none is of Mo, W, Ru, Rh or Ir, nor of an exchange between centres, a silylation, an addition to an oxo or a transfer of O."], "members": [{"member": "TaH2I3 + AlH3 → TaH3I2 + AlH2I", "note": "Its own record has doubts.", "ωB97M-V": -112.6, "PW6B95-D3(BJ)": -126.0, "PBE0-D3(BJ)": -126.3, "r²SCAN-D4": -116.5}, {"member": "TaH2I3 + H2 → TaH3I2 + HI", "ωB97M-V": 128.1, "PW6B95-D3(BJ)": 138.6, "PBE0-D3(BJ)": 132.5, "r²SCAN-D4": 143.3}, {"member": "TaH2I3 + SiH4 → TaH3I2 + SiH3I", "ωB97M-V": 77.6, "PW6B95-D3(BJ)": 67.9, "PBE0-D3(BJ)": 64.4, "r²SCAN-D4": 81.9}], "agreement": {"margin": 4.0, "all methods": {"on_each_member's_sign": {"agree": 3, "disagree": 0}, "on_each_pair's_order": {"agree": 3, "disagree": 0}}, "PW6B95-D3(BJ) against ωB97M-V": {"on_each_member's_sign": {"agree": 3, "disagree": 0}, "on_each_pair's_order": {"agree": 3, "disagree": 0}, "mean_difference": -4.2, "mean_absolute_difference_as_percent_of_the_mean_size": 10.6, "mean_absolute_difference_in_changes_between_members_as_percent_of_their_mean_size": 9.9}, "PBE0-D3(BJ) against ωB97M-V": {"on_each_member's_sign": {"agree": 3, "disagree": 0}, "on_each_pair's_order": {"agree": 3, "disagree": 0}, "mean_difference": -7.5, "mean_absolute_difference_as_percent_of_the_mean_size": 9.8, "mean_absolute_difference_in_changes_between_members_as_percent_of_their_mean_size": 7.5}, "r²SCAN-D4 against ωB97M-V": {"on_each_member's_sign": {"agree": 3, "disagree": 0}, "on_each_pair's_order": {"agree": 3, "disagree": 0}, "mean_difference": 5.2, "mean_absolute_difference_as_percent_of_the_mean_size": 7.4, "mean_absolute_difference_in_changes_between_members_as_percent_of_their_mean_size": 7.9}}}]}